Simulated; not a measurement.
{"material": "P6/mmm TaB₂(0001) on P-4m2 AlGaAs₂(112) [zincblende (110)]", "family": "metals on semiconductors and insulators", "design": {"substrate": "AlGaAs2", "film": "TaB2", "fit": 1}, "method": "One abrupt interface between two stoichiometric slabs in vacuum, at 0 K, with the film strained to the substrate. Indices are on the axes of each space group's standard setting. Each crystal was relaxed beforehand in r²SCAN+rVV10 in VASP. The learned potential PET-MAD ranked its faces and endings, and with D3 chose the arrangement, and but for magnetic metals and some other magnets set the film's thinning and inner displacements and each slab's far face, which DFT holds as they are. r²SCAN+rVV10 in our DFT code (PAW, 480 eV, dipole correction) relaxed up to 6 Å on each side of the interface, and the same atoms of each slab alone, for up to three pairs of endings. The values are those of the pair with the highest work of separation less the cost of its two cuts, which is the potential's less what the bare slabs gain in DFT. Band edges are those of the unstrained bulk crystals in HSE06, plus any spin–orbit shift from r²SCAN in VASP, lined up by the atoms' potentials in each slab's middle, and followed to the interface along any field there.", "check_against_measurements": {"summary": "The barriers were compared with published measurements on 249 pairs, whatever face was measured and with a pair's two barriers related by its measured gap, and were 0.45 eV off for electrons and 0.53 for holes (root mean square), with the largest misses on wide gaps. Their differences between two substrates under one metal beat predicting none, though for electrons only narrowly without the gaps of over 5 eV, but those between two metals on one substrate didn't: they were 0.44 eV off against 0.38, though 70% of those measured at 0.2 eV or more had the right sign. The works were compared with those of 62 pairs, mostly from liquid drops on ceramics or glass and then raised by 28% (the median by which the solid metals' calculated surface energies exceed their liquids' measured surface tensions), and were 0.76 J/m² too high on average, most of all on nitrides, SiC and diamond, and their differences were worse than predicting none (1.04 against 0.54 J/m²). The dipole is unchecked. Where two metals' barriers were calculated to differ by 0.65 eV or more, the measured difference was typically a third of that, so a ranking of metals is the calculation's, and may not hold in real contacts. The 25 electron barriers that were calculated at 0.6 eV or less, with 1.5 eV or more for holes, were 0.5 eV too low on average. About a fifth of the library was added after this comparison: most of its magnets, ordered alloys and semimetals, every crystal of over 24 atoms, and those with Pr, Nd or a noble gas. Eleven electron barriers with those metals, seven of them Cr's, were then 0.77 eV off, or 0.43 without Cr on BN, which was 2.2 eV too low. Three more were stopped unfinished.", "properties": {"electron barrier": {"bar": "missed, with an error in a change of substrate of 0.63 eV, against a bar of 0.40 and 1.31 for predicting no change", "least_change_taken_as_resolved": "0.65 eV"}, "hole barrier": {"bar": "missed, with an error in a change of substrate of 0.80 eV, against a bar of 0.40 and 1.71 for predicting no change", "least_change_taken_as_resolved": "0.8 eV"}}, "failed": {"a barrier's change between two metals on one substrate": "an error of 0.44 eV, against a bar of 0.40 and 0.38 for predicting no change", "work of separation": "an error in a change of 1.04 J/m², against a bar of 0.45 and 0.54 for predicting no change"}}, "known_limit": "Against measurements of liquid metals on crystals with a gap, this method's works of separation did worse than predicting no change. They are those of ideal, clean faces, and can be many times the measured ones, above all on diamond, SiC and nitrides.", "warnings": ["AlGaAs₂ is a small ordered cell, which stands for a crystal whose mixed atoms are usually disordered. Its gap and band edges may differ from a random one's by a few tenths of an eV.", "Nothing tests how far the two crystals would react in time, or whether this interface could be grown. Other faces, endings or oxygen contents can give very different values."], "caution": "Some of these results are doubtful; see the notes after them.", "substrate": {"formula": "AlGaAs2", "space_group": "P-4m2", "lattice_lengths_A": [3.996, 3.996, 5.672], "face": "(112)", "cells_in_the_ending": 1, "outer_planes_before_relaxing": "AlGaAs₂, AlGaAs₂ at 2.0 Å", "on_the_relaxed_bare_face": "each element's outermost atom lies at a depth of 0.0 Å for As, 0.7 Å for Ga and 0.7 Å for Al", "hse06_gap_eV": 1.75, "r2scan_rvv10_gap_without_spin_orbit_coupling_eV": 1.46, "spin_orbit_coupling_included": true, "bare_ionisation_energy_eV": 5.47, "bare_electron_affinity_eV": 3.72}, "film": {"formula": "TaB2", "space_group": "P6/mmm", "lattice_lengths_A": [3.082, 3.082, 3.31], "face": "(0001)", "cells_in_the_ending": 1, "outer_planes_before_relaxing": "Ta, B₂ at 1.7 Å", "on_the_relaxed_bare_face": "each element's outermost atom lies at a depth of 0.0 Å for Ta and 1.5 Å for B", "note": "The lattice lengths are the unstrained crystal's, and the bare levels the strained film's.", "bare_work_function_eV": 4.88}, "fit": "11 cells of TaB₂(0001) on 2 of AlGaAs₂(112), with [5-4-10] along [11-1], in 90.5 Å² and 220 atoms; the film is strained by +3.2% and −3.1% in the plane and +0.1% along its normal", "values": {"electron_barrier_eV": 0.47, "hole_barrier_eV": 1.28, "work_of_separation_J_per_m2": 2.88, "shortest_distance_across_A": 2.53, "interface_dipole_eV": 0.69}, "standard_errors": {}, "definitions": {"electron_barrier_eV": "The substrate's conduction edge less the Fermi level.", "hole_barrier_eV": "The Fermi level less the substrate's valence edge.", "work_of_separation_J_per_m2": "The energy to part the interface into two relaxed slabs, with the film still strained.", "shortest_distance_across_A": "The shortest distance between an atom of the substrate and one of the film.", "interface_dipole_eV": "How far joining raises the film's levels against the substrate's, from where a common vacuum level puts them."}, "search": ["the learned potential PET-MAD, with D3's dispersion, relaxed 32 placings of 2 pairs of endings, and has a work of separation of 2.80 J/m² for this one", "AlGaAs₂ ends, before relaxing and in one cell of its face, in AlGaAs₂, AlGaAs₂ at 2.0 Å", "TaB₂ ends, before relaxing and in one cell of its face, in Ta, B₂ at 1.7 Å", "AlGaAs₂'s indices are on its ordered cell's axes, and its (112) is the (110) face of its parent zincblende"], "other_endings": [], "bonding": "shortest distance across 2.53 Å (Ta–As, the film's atom first); contacts within 1.17 times their covalent radii and 0.7 Å of both atoms' shortest: Ta–As 13.3 per nm² at 2.53–2.83 Å, Ta–Ga 6.6 per nm² at 2.58–3.10 Å, Ta–Al 5.5 per nm² at 2.59–2.84 Å", "structure": {"cell_A": [[0.0, 8.007, 0.0], [-11.302, 0.0, 0.0], [0.0, 0.0, 48.0]], "symbols": "As Ga Al As As Ga Al As As Ga Al As As Ga Al As As Ga Al As As Ga Al As As Ga Al As As Ga Al As As Ga Al As As Ga Al As As Ga Al As As Ga Al As As Ga Al As As Ga Al As As Ga Al As As Ga Al As As Ga Al As As Ga Al As As Ga Al As As Ga Al As As Ga Al As As Ga Al As B B Ta B B Ta B B Ta B B Ta B B Ta B B Ta B B Ta B B Ta B B Ta B B Ta B B Ta B B Ta B B Ta B B Ta B B Ta B B Ta B B Ta B B Ta B B Ta B B Ta B B Ta B B Ta B B Ta B B Ta B B Ta B B Ta B B Ta B B Ta B B Ta B B Ta B B Ta B B Ta B B Ta B B Ta B B Ta B B Ta B B Ta B B Ta B B Ta B B Ta B B Ta B B Ta B B Ta B B Ta", "substrate_atoms": 88, "positions_from_the_learned_potential_A": [[-1.61, 1.96, 7.06], [-6.07, 3.95, 7.74], [-6.07, 7.97, 7.73], [-1.58, 5.96, 7.07], [-4.23, 7.96, 9.3], [-2.81, 1.95, 9.22], [-2.81, 5.96, 9.19], [-4.23, 3.96, 9.32], [-1.45, 5.95, 11.27], [-5.67, 7.95, 11.31], [-5.66, 3.96, 11.31], [-1.43, 1.96, 11.29], [-4.24, 3.95, 13.29], [-2.83, 5.95, 13.29], [-2.83, 1.95, 13.29], [-4.24, 7.96, 13.3], [-1.41, 1.96, 15.29], [-5.65, 3.96, 15.3], [-5.65, 7.96, 15.3], [-1.41, 5.96, 15.3], [-4.24, 7.97, 17.3], [-2.83, 1.96, 17.3], [-2.83, 5.97, 17.3], [-4.24, 3.97, 17.3], [-1.41, 5.97, 19.3], [-5.65, 7.98, 19.3], [-5.65, 3.97, 19.3], [-1.41, 1.97, 19.3], [-4.24, 3.98, 21.3], [-2.83, 5.98, 21.3], [-2.83, 1.98, 21.3], [-4.24, 7.99, 21.3], [-1.36, 1.94, 23.27], [-5.64, 3.99, 23.28], [-5.64, 0.0, 23.31], [-1.47, 6.0, 23.32], [-4.21, 0.07, 25.33], [-2.77, 2.05, 25.21], [-2.82, 6.06, 25.35], [-4.18, 4.03, 25.25], [-1.46, 6.21, 27.45], [-5.15, 0.77, 27.45], [-5.19, 3.39, 27.35], [-1.85, 2.13, 27.54], [-7.26, 1.96, 7.06], [-0.42, 3.95, 7.74], [-0.42, 7.97, 7.73], [-7.23, 5.96, 7.07], [-9.88, 7.96, 9.3], [-8.46, 1.95, 9.22], [-8.46, 5.96, 9.19], [-9.88, 3.96, 9.32], [-7.1, 5.95, 11.27], [-0.02, 7.95, 11.31], [-0.01, 3.96, 11.31], [-7.08, 1.96, 11.29], [-9.89, 3.95, 13.29], [-8.48, 5.95, 13.29], [-8.48, 1.95, 13.29], [-9.89, 7.96, 13.3], [-7.06, 1.96, 15.29], [-11.3, 3.96, 15.3], [0.0, 7.96, 15.3], [-7.06, 5.96, 15.3], [-9.89, 7.97, 17.3], [-8.48, 1.96, 17.3], [-8.48, 5.97, 17.3], [-9.89, 3.97, 17.3], [-7.06, 5.97, 19.3], [0.0, 7.98, 19.3], [-11.3, 3.97, 19.3], [-7.06, 1.97, 19.3], [-9.89, 3.98, 21.3], [-8.48, 5.98, 21.3], [-8.48, 1.98, 21.3], [-9.89, 7.99, 21.3], [-7.06, 1.99, 23.35], [-0.08, 4.01, 23.2], [-0.01, 7.92, 23.25], [-7.03, 5.99, 23.33], [-9.86, 7.8, 25.2], [-8.66, 1.92, 25.19], [-8.4, 5.79, 25.31], [-10.0, 3.95, 25.17], [-7.35, 5.1, 27.54], [-10.77, 7.81, 27.42], [-10.81, 4.2, 27.42], [-8.4, 1.94, 27.63], [-11.19, 7.7, 40.94], [-1.27, 6.48, 40.94], [-10.85, 6.0, 39.31], [-11.19, 7.7, 37.67], [-1.27, 6.48, 37.67], [-10.85, 6.0, 36.03], [-11.19, 7.7, 34.38], [-1.27, 6.48, 34.38], [-10.86, 6.0, 32.73], [-11.2, 7.69, 31.07], [-1.27, 6.48, 31.07], [-10.87, 5.98, 29.53], [-1.94, 1.88, 40.94], [-3.32, 0.65, 40.94], [-1.61, 0.17, 39.31], [-1.94, 1.88, 37.67], [-3.32, 0.66, 37.67], [-1.61, 0.18, 36.03], [-1.95, 1.87, 34.38], [-3.32, 0.66, 34.38], [-1.61, 0.17, 32.72], [-1.95, 1.86, 31.08], [-3.31, 0.66, 31.07], [-1.6, 0.18, 29.43], [-0.91, 4.79, 40.94], [-2.29, 3.56, 40.94], [-0.58, 3.09, 39.31], [-0.92, 4.79, 37.67], [-2.3, 3.57, 37.67], [-0.58, 3.09, 36.03], [-0.92, 4.79, 34.38], [-2.29, 3.57, 34.38], [-0.58, 3.08, 32.73], [-0.92, 4.79, 31.08], [-2.3, 3.56, 31.09], [-0.58, 3.06, 29.6], [-5.02, 1.15, 40.94], [-6.4, 7.93, 40.94], [-4.69, 7.45, 39.31], [-5.03, 1.15, 37.67], [-6.4, 7.94, 37.67], [-4.69, 7.45, 36.03], [-5.03, 1.15, 34.38], [-6.4, 7.94, 34.38], [-4.68, 7.46, 32.74], [-5.01, 1.16, 31.1], [-6.4, 7.95, 31.1], [-4.69, 7.43, 29.63], [-4.0, 4.06, 40.94], [-5.38, 2.84, 40.94], [-3.66, 2.36, 39.31], [-4.0, 4.06, 37.67], [-5.38, 2.84, 37.67], [-3.66, 2.36, 36.03], [-4.0, 4.06, 34.38], [-5.38, 2.85, 34.38], [-3.66, 2.35, 32.73], [-4.0, 4.05, 31.11], [-5.38, 2.85, 31.1], [-3.66, 2.36, 29.5], [-2.97, 6.97, 40.94], [-4.35, 5.75, 40.94], [-2.63, 5.27, 39.31], [-2.97, 6.97, 37.67], [-4.35, 5.75, 37.67], [-2.63, 5.27, 36.03], [-2.97, 6.97, 34.38], [-4.35, 5.76, 34.38], [-2.62, 5.27, 32.72], [-2.95, 6.97, 31.09], [-4.35, 5.75, 31.15], [-2.68, 5.27, 29.56], [-8.11, 0.42, 40.94], [-9.49, 7.2, 40.94], [-7.77, 6.72, 39.31], [-8.11, 0.42, 37.67], [-9.49, 7.21, 37.67], [-7.77, 6.73, 36.03], [-8.11, 0.42, 34.38], [-9.49, 7.21, 34.38], [-7.78, 6.73, 32.72], [-8.1, 0.44, 31.09], [-9.49, 7.2, 31.09], [-7.76, 6.73, 29.55], [-7.08, 3.33, 40.94], [-8.46, 2.11, 40.94], [-6.74, 1.63, 39.31], [-7.08, 3.33, 37.67], [-8.46, 2.12, 37.67], [-6.74, 1.63, 36.03], [-7.08, 3.33, 34.38], [-8.46, 2.12, 34.38], [-6.74, 1.64, 32.73], [-7.08, 3.34, 31.07], [-8.45, 2.13, 31.09], [-6.7, 1.63, 29.53], [-6.05, 6.25, 40.94], [-7.43, 5.02, 40.94], [-5.72, 4.54, 39.31], [-6.05, 6.24, 37.67], [-7.43, 5.03, 37.67], [-5.72, 4.54, 36.03], [-6.06, 6.24, 34.38], [-7.43, 5.03, 34.38], [-5.72, 4.54, 32.73], [-6.06, 6.26, 31.13], [-7.45, 5.04, 31.09], [-5.7, 4.6, 29.61], [-10.16, 2.61, 40.94], [-0.24, 1.38, 40.94], [-9.83, 0.9, 39.31], [-10.16, 2.6, 37.67], [-0.24, 1.39, 37.67], [-9.83, 0.9, 36.03], [-10.16, 2.6, 34.38], [-0.24, 1.39, 34.38], [-9.82, 0.9, 32.72], [-10.15, 2.61, 31.09], [-0.25, 1.37, 31.08], [-9.8, 0.9, 29.57], [-9.13, 5.52, 40.94], [-10.51, 4.29, 40.94], [-8.8, 3.81, 39.31], [-9.14, 5.52, 37.67], [-10.51, 4.3, 37.67], [-8.8, 3.82, 36.03], [-9.14, 5.51, 34.38], [-10.51, 4.3, 34.38], [-8.79, 3.82, 32.72], [-9.14, 5.52, 31.07], [-10.51, 4.3, 31.1], [-8.82, 3.82, 29.46]], "relaxed_positions_A": [[-1.61, 1.96, 7.06], [-6.07, 3.95, 7.74], [-6.07, 7.97, 7.73], [-1.58, 5.96, 7.07], [-4.23, 7.96, 9.3], [-2.81, 1.95, 9.22], [-2.81, 5.96, 9.19], [-4.23, 3.96, 9.32], [-1.45, 5.95, 11.27], [-5.67, 7.95, 11.31], [-5.66, 3.96, 11.31], [-1.43, 1.96, 11.29], [-4.24, 3.95, 13.29], [-2.83, 5.95, 13.29], [-2.83, 1.95, 13.29], [-4.24, 7.96, 13.3], [-1.41, 1.96, 15.29], [-5.65, 3.96, 15.3], [-5.65, 7.96, 15.3], [-1.41, 5.96, 15.3], [-4.24, 7.97, 17.3], [-2.83, 1.96, 17.3], [-2.83, 5.97, 17.3], [-4.24, 3.97, 17.3], [-1.41, 5.97, 19.3], [-5.65, 7.98, 19.3], [-5.65, 3.97, 19.3], [-1.41, 1.97, 19.3], [-4.24, 3.98, 21.3], [-2.83, 5.98, 21.3], [-2.83, 1.98, 21.3], [-4.24, 7.99, 21.3], [-1.34, 1.95, 23.25], [-5.66, 3.99, 23.28], [-5.63, 0.01, 23.34], [-1.46, 6.02, 23.3], [-4.26, 0.13, 25.37], [-2.71, 2.04, 25.23], [-2.8, 6.14, 25.35], [-4.09, 4.07, 25.16], [-1.6, 6.27, 27.51], [-5.11, 0.94, 27.54], [-4.68, 3.76, 27.44], [-1.84, 2.09, 27.57], [-7.26, 1.96, 7.06], [-0.42, 3.95, 7.74], [-0.42, 7.97, 7.73], [-7.23, 5.96, 7.07], [-9.88, 7.96, 9.3], [-8.46, 1.95, 9.22], [-8.46, 5.96, 9.19], [-9.88, 3.96, 9.32], [-7.1, 5.95, 11.27], [-0.02, 7.95, 11.31], [-0.01, 3.96, 11.31], [-7.08, 1.96, 11.29], [-9.89, 3.95, 13.29], [-8.48, 5.95, 13.29], [-8.48, 1.95, 13.29], [-9.89, 7.96, 13.3], [-7.06, 1.96, 15.29], [-11.3, 3.96, 15.3], [0.0, 7.96, 15.3], [-7.06, 5.96, 15.3], [-9.89, 7.97, 17.3], [-8.48, 1.96, 17.3], [-8.48, 5.97, 17.3], [-9.89, 3.97, 17.3], [-7.06, 5.97, 19.3], [0.0, 7.98, 19.3], [-11.3, 3.97, 19.3], [-7.06, 1.97, 19.3], [-9.89, 3.98, 21.3], [-8.48, 5.98, 21.3], [-8.48, 1.98, 21.3], [-9.89, 7.99, 21.3], [-7.07, 1.99, 23.35], [-0.08, 4.03, 23.22], [0.01, 7.93, 23.27], [-7.02, 5.99, 23.32], [-9.83, 7.75, 25.19], [-8.67, 1.89, 25.22], [-8.36, 5.75, 25.36], [-10.0, 3.94, 25.18], [-7.31, 5.19, 27.57], [-10.61, 7.67, 27.46], [-10.77, 4.13, 27.46], [-8.35, 1.91, 27.64], [-11.23, 7.69, 41.01], [-1.31, 6.46, 41.01], [-10.9, 5.98, 39.38], [-11.24, 7.68, 37.74], [-1.31, 6.47, 37.75], [-10.9, 5.98, 36.1], [-11.24, 7.68, 34.45], [-1.31, 6.47, 34.45], [-10.9, 5.98, 32.81], [-11.24, 7.68, 31.1], [-1.31, 6.47, 31.12], [-10.95, 5.96, 29.53], [-1.98, 1.86, 41.01], [-3.36, 0.64, 41.01], [-1.65, 0.16, 39.38], [-1.99, 1.86, 37.74], [-3.37, 0.65, 37.75], [-1.65, 0.16, 36.1], [-1.99, 1.86, 34.45], [-3.36, 0.65, 34.45], [-1.64, 0.16, 32.81], [-1.99, 1.85, 31.14], [-3.34, 0.64, 31.11], [-1.63, 0.17, 29.45], [-0.96, 4.78, 41.01], [-2.34, 3.55, 41.01], [-0.62, 3.07, 39.38], [-0.96, 4.77, 37.74], [-2.34, 3.56, 37.75], [-0.62, 3.07, 36.1], [-0.96, 4.77, 34.45], [-2.34, 3.56, 34.45], [-0.61, 3.08, 32.82], [-0.97, 4.77, 31.13], [-2.34, 3.55, 31.13], [-0.64, 3.05, 29.63], [-5.07, 1.14, 41.01], [-6.45, 7.92, 41.01], [-4.73, 7.44, 39.38], [-5.07, 1.13, 37.74], [-6.45, 7.92, 37.75], [-4.73, 7.44, 36.1], [-5.07, 1.13, 34.45], [-6.45, 7.93, 34.45], [-4.73, 7.44, 32.79], [-5.04, 1.14, 31.15], [-6.45, 7.93, 31.15], [-4.73, 7.42, 29.68], [-4.04, 4.05, 41.01], [-5.42, 2.82, 41.01], [-3.7, 2.34, 39.38], [-4.04, 4.05, 37.74], [-5.42, 2.83, 37.75], [-3.7, 2.35, 36.1], [-4.04, 4.04, 34.45], [-5.42, 2.83, 34.45], [-3.71, 2.34, 32.83], [-4.05, 4.03, 31.15], [-5.41, 2.83, 31.14], [-3.67, 2.34, 29.53], [-3.01, 6.96, 41.01], [-4.39, 5.73, 41.01], [-2.68, 5.26, 39.38], [-3.02, 6.96, 37.74], [-4.39, 5.74, 37.75], [-2.68, 5.26, 36.1], [-3.02, 6.96, 34.45], [-4.39, 5.74, 34.45], [-2.67, 5.25, 32.82], [-2.98, 6.95, 31.13], [-4.39, 5.72, 31.18], [-2.71, 5.27, 29.57], [-8.15, 0.41, 41.01], [-9.53, 7.19, 41.01], [-7.81, 6.71, 39.38], [-8.15, 0.41, 37.74], [-9.53, 7.2, 37.75], [-7.81, 6.71, 36.1], [-8.15, 0.4, 34.45], [-9.53, 7.2, 34.45], [-7.82, 6.72, 32.83], [-8.14, 0.43, 31.15], [-9.55, 7.2, 31.12], [-7.82, 6.7, 29.58], [-7.12, 3.32, 41.01], [-8.5, 2.09, 41.01], [-6.79, 1.62, 39.38], [-7.13, 3.32, 37.74], [-8.5, 2.1, 37.75], [-6.79, 1.62, 36.1], [-7.13, 3.32, 34.45], [-8.5, 2.1, 34.45], [-6.78, 1.62, 32.82], [-7.13, 3.33, 31.13], [-8.49, 2.12, 31.15], [-6.76, 1.61, 29.59], [-6.09, 6.23, 41.01], [-7.47, 5.01, 41.01], [-5.76, 4.53, 39.38], [-6.1, 6.23, 37.74], [-7.48, 5.01, 37.75], [-5.76, 4.53, 36.1], [-6.1, 6.23, 34.45], [-7.47, 5.01, 34.45], [-5.77, 4.52, 32.82], [-6.12, 6.23, 31.17], [-7.5, 5.03, 31.16], [-5.77, 4.58, 29.66], [-10.2, 2.59, 41.01], [-0.28, 1.37, 41.01], [-9.87, 0.89, 39.38], [-10.21, 2.59, 37.74], [-0.28, 1.37, 37.75], [-9.87, 0.89, 36.1], [-10.21, 2.59, 34.45], [-0.28, 1.38, 34.45], [-9.88, 0.89, 32.82], [-10.2, 2.59, 31.14], [-0.29, 1.36, 31.12], [-9.81, 0.91, 29.58], [-9.18, 5.5, 41.01], [-10.56, 4.28, 41.01], [-8.84, 3.8, 39.38], [-9.18, 5.5, 37.74], [-10.56, 4.28, 37.75], [-8.84, 3.8, 36.1], [-9.18, 5.5, 34.45], [-10.56, 4.29, 34.45], [-8.84, 3.81, 32.81], [-9.19, 5.51, 31.1], [-10.55, 4.29, 31.12], [-8.81, 3.8, 29.49]], "largest_force_eV_per_A": 0.029}, "notes_on_the_results": {"warnings": ["The joined cell has rearranged, moving an atom of As in AlGaAs₂ by 1.3 Å, and another search could end elsewhere.", "The crystals have begun to react or mix, and the values include that. These atoms have lost at least half of their shortest bonds to their own crystal, and are bonded to the other: 1 Ga of AlGaAs₂ (from As to Ta)."]}, "run_times": ["structure search with the learned potential PET-MAD and D3 (220 atoms): 439 s on 16 vCPUs (AMD EPYC).", "r²SCAN+rVV10 potentials and edges of a bulk crystal in our DFT code (4 atoms): 7 s on 16 vCPUs (Intel Xeon).", "HSE06 band edges of a bulk crystal in our DFT code (4 atoms): 9 s on 16 vCPUs (AMD EPYC).", "r²SCAN+rVV10 relaxation of a slab in our DFT code, 3 runs (88 to 220 atoms): 101 to 1,264 s each on 16 vCPUs (AMD EPYC).", "r²SCAN+rVV10 single point of a slab in our DFT code (220 atoms): 266 s on 60 vCPUs (Intel Xeon).", "r²SCAN+rVV10 single point of a slab in our DFT code, 2 runs (88 to 132 atoms): 102 to 107 s each on 16 vCPUs (AMD EPYC)."]}